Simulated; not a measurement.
{"property": "segregation of a dopant, solute or vacancy to a planar fault", "host": "GaN", "host_structure": "wurtzite", "fault": "inversion domain boundary of the type IDB* on (1 0 -1 0)", "guest": "O on a site of N, at a charge of +1", "series": ["Guests on sites of N at the inversion domain boundary of the type IDB* on (1 0 -1 0) in wurtzite GaN"], "definition": "A segregation energy is that of the cell with the guest at a site, less that with it at the reference, 7.4 Å from the fault's middle. A negative one means that the fault binds the guest. The two elements change places across the boundary, and one side is shifted by c/2, so that as built no like atoms bond. The cell has a uniform background of opposite charge, and no free carriers. The record is for this charge alone, which needn't be the stable one.", "method": "r²SCAN, with plane waves and PAW, in a fixed periodic cell of 288 sites, in which the faults lie 17 Å apart and the guest 9.6 Å from its images. The learned potential PET-MAD, which knows no charge, relaxed 24 starts, with the guest or its neighbours pushed off each site. r²SCAN relaxed every atom, from each ideal site, shaken and without symmetry. The plane waves faded out smoothly about a cutoff of 540 eV, with Gaussian smearing of 0.01 eV, and energies are taken to zero width. The k-mesh was 2×2×1, shifted off Γ. The DFT code's search for lower electronic states ran on each final structure, and included magnetic ones. HSE06 and PBEsol repeated the main sites as single points on r²SCAN's structures, at 510 and 510 eV. The structures were scaled by 1.000 for PBEsol, which brings the pure host to that functional's own volume. There is no spin–orbit coupling, and no vibration or temperature. Neighbours are listed out to 2.37 Å, or to 1.22 times the nearest one's distance if that is more.", "known_errors": "No segregation energy has been checked against a measurement. Wider or longer cells moved ten guests' energies by 0.003 eV (3%) on average, and at most by 0.019. A search with about three times the starts, and harder shakes, changed one of 32 cases drawn at random by over 0.01 eV: an interstitial H, by 0.08. None of those guests had a lone pair.", "segregation_energy_on_the_site_nearest_the_fault's_middle_eV": {"r2SCAN": -0.194, "HSE06": -0.197, "PBEsol": -0.189}, "agreement": "The methods agree on the sign. They span 0.008, or 4% of their mean size.", "sites": [{"height_ang": -0.97, "segregation_energy_eV": {"r2SCAN": -0.194, "HSE06": -0.197, "PBEsol": -0.189}, "r2SCAN": {"without_the_guest": {"neighbours_ang": "2 Ga at 1.925, 1 Ga at 1.948, 1 Ga at 1.982", "bader_charge_e": -1.68}, "neighbours_ang": "2 Ga at 1.994, 1 Ga at 2.032, 1 Ga at 2.092", "move_off_the_site_ang": 0.01, "bader_charge_e": -1.36, "gap_on_a_mesh_that_misses_the_band_edges_eV": 2.9}}, {"height_ang": -1.87, "segregation_energy_eV": {"r2SCAN": 0.081, "HSE06": 0.085, "PBEsol": 0.073}, "r2SCAN": {"without_the_guest": {"neighbours_ang": "2 Ga at 1.928, 1 Ga at 1.945, 1 Ga at 1.953", "bader_charge_e": -1.67}, "neighbours_ang": "2 Ga at 1.997, 1 Ga at 2.032, 1 Ga at 2.051", "move_off_the_site_ang": 0.0, "bader_charge_e": -1.35, "gap_on_a_mesh_that_misses_the_band_edges_eV": 2.86}}, {"height_ang": -3.7, "segregation_energy_eV": {"r2SCAN": -0.04}, "r2SCAN": {"without_the_guest": {"neighbours_ang": "2 Ga at 1.944, 1 Ga at 1.950, 1 Ga at 1.955", "bader_charge_e": -1.67}, "neighbours_ang": "2 Ga at 2.023, 1 Ga at 2.033, 1 Ga at 2.057", "move_off_the_site_ang": 0.0, "bader_charge_e": -1.35, "gap_on_a_mesh_that_misses_the_band_edges_eV": 2.89}}, {"height_ang": -4.62, "segregation_energy_eV": {"r2SCAN": 0.015}, "r2SCAN": {"without_the_guest": {"neighbours_ang": "3 Ga at 1.945, 1 Ga at 1.955", "bader_charge_e": -1.67}, "neighbours_ang": "2 Ga at 2.023, 1 Ga at 2.036, 1 Ga at 2.044", "move_off_the_site_ang": 0.01, "bader_charge_e": -1.35, "gap_on_a_mesh_that_misses_the_band_edges_eV": 2.88}}, {"height_ang": -6.46, "segregation_energy_eV": {"r2SCAN": -0.008}, "r2SCAN": {"without_the_guest": {"neighbours_ang": "3 Ga at 1.946, 1 Ga at 1.953", "bader_charge_e": -1.67}, "neighbours_ang": "2 Ga at 2.026, 2 Ga at 2.038", "move_off_the_site_ang": 0.0, "bader_charge_e": -1.35, "gap_on_a_mesh_that_misses_the_band_edges_eV": 2.9}}, {"height_ang": -7.37, "role": "the reference", "stands_at_eV": 0.0, "r2SCAN": {"without_the_guest": {"neighbours_ang": "3 Ga at 1.945, 1 Ga at 1.954", "bader_charge_e": -1.67}, "neighbours_ang": "2 Ga at 2.026, 1 Ga at 2.034, 1 Ga at 2.041", "move_off_the_site_ang": 0.01, "bader_charge_e": -1.35, "gap_on_a_mesh_that_misses_the_band_edges_eV": 2.9}}], "clean_fault_r2SCAN": {"energy_mJ_per_m2": 323, "expansion_along_the_normal_ang": 0.044, "volume_for_each_site_ang3": 11.41}, "perfect_crystal_r2SCAN": {"space_group": "P6_3mc (186)", "unstrained_cell_to_which_the_indices_refer": {"a_ang": 3.184, "b_ang": 3.184, "c_ang": 5.184, "alpha": 90.0, "beta": 90.0, "gamma": 120.0}, "bulk_modulus_at_fixed_shape_and_sites_GPa": 197, "unstrained_gap_eV": 2.37}, "structures_r2SCAN": {"about": "The atoms are those nearest the guest, in Å from it, with z along the fault's normal.", "cell_ang": [[9.551, 0.0, 0.0], [0.0, 10.369, 0.0], [0.0, 0.0, 33.174]], "at_a_height_of_-0.97_ang": ["O 0.000 0.000 0.000", "Ga -1.649 -0.646 -0.916", "Ga 1.649 -0.646 -0.916", "Ga 0.000 0.091 2.030", "Ga 0.000 2.092 0.019", "N 0.000 2.028 1.928", "N 1.582 -2.564 -0.880", "N -1.582 -2.564 -0.880", "N -1.582 0.015 -2.714", "N 1.581 0.015 -2.714", "N -1.591 2.600 -0.884", "N 1.590 2.600 -0.884", "N 3.175 0.007 0.012", "N -3.175 0.007 0.012", "Ga 0.000 -3.220 0.005", "N -1.591 -0.570 2.826", "N 1.591 -0.570 2.826"], "at_the_reference": ["O 0.000 0.000 0.000", "Ga 1.658 -0.664 0.957", "Ga -1.658 -0.664 0.957", "Ga 0.000 -0.665 -1.923", "Ga 0.000 2.041 -0.001", "N 1.591 2.577 0.917", "N 0.000 2.577 -1.837", "N -1.591 2.577 0.917", "N 1.585 -2.587 0.913", "N -1.585 -2.587 0.913", "N 0.000 -2.587 -1.830", "N 1.582 0.005 2.747", "N -1.582 0.005 2.747", "N 1.592 0.004 -2.745", "N -1.592 0.004 -2.745", "N 3.176 0.003 -0.008", "N -3.176 0.003 -0.008", "Ga 0.000 -3.242 -0.001"]}, "run_times": ["r²SCAN relaxation of the perfect crystal, in the DFT code (4 atoms): 12 s on 8 vCPUs (AMD EPYC).", "a search of a boundary's structures on the learned potential PET-MAD (48 atoms): 48 s on 16 vCPUs (AMD EPYC).", "r²SCAN relaxation of a fault, with single points of it and of the perfect crystal, in the DFT code (48 atoms): 442 s on 16 vCPUs (AMD EPYC).", "a search of a guest's sites and forms on the learned potential PET-MAD (288 atoms): 114 s on 16 vCPUs (Intel Xeon).", "r²SCAN runs of the wide cell without a guest, in the DFT code, 2 runs (288 atoms): 20 to 311 s each on 16 vCPUs (AMD EPYC).", "r²SCAN relaxation and single point of a guest at one site, in the DFT code, 6 runs (288 atoms): 383 to 3,535 s each on 16 vCPUs (AMD EPYC, Intel Xeon).", "HSE06 single points on r²SCAN's structures, in the DFT code (288 atoms): 96 s on one H100.", "PBEsol search for the perfect crystal's volume, in the DFT code (4 atoms): 4 s on 8 vCPUs (AMD EPYC).", "PBEsol single points on r²SCAN's structures, in the DFT code, 3 runs (288 atoms): 279 to 1,291 s each on 16 vCPUs (AMD EPYC 9755, Intel Xeon)."]}